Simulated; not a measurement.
{"material": "F-43m LiZnN(110) on Fddd SrN₆(011)", "family": "junctions of semiconductors and insulators", "design": {"substrate": "SrN6", "film": "LiZnN", "fit": 1}, "method": "One abrupt interface between two stoichiometric slabs in vacuum, at 0 K, with the film strained to the substrate. Indices are on the axes of each space group's standard setting. Each crystal was relaxed beforehand in r²SCAN+rVV10 in VASP. The learned potential PET-MAD ranked its faces and endings, and with D3 chose the arrangement, and but for magnetic metals and some other magnets set the film's thinning and inner displacements and each slab's far face, which DFT holds as they are. r²SCAN+rVV10 in our DFT code (PAW, 480 eV, dipole correction) relaxed up to 6 Å on each side of the interface, and the same atoms of each slab alone, for up to three pairs of endings. The values are those of the pair with the highest work of separation less the cost of its two cuts, which is the potential's less what the bare slabs gain in DFT. Band edges are those of the unstrained bulk crystals in HSE06, plus any spin–orbit shift from r²SCAN in VASP, lined up by the atoms' potentials in each slab's middle, and followed to the interface along any field there.", "check_against_measurements": {"summary": "The valence offsets were compared with published measurements on 103 pairs, whatever face was measured, and the conduction offsets on 40, many of them derived from measured gaps. They were 0.91 and 0.93 eV off (root mean square). Half of the valence offsets were within 0.38 eV, but 19 missed by over 1 eV, and the worst by 3.9 eV. Sorted afterwards, those with a face that is said to be made neutral by a partly filled plane, or with a warning of a field, did no better than predicting no change, and those with a gap of over 6 eV were about 1.2 eV off. The work and the dipole are unchecked. About a fifth of the library was added after this comparison: most of its magnets, ordered alloys and semimetals, every crystal of over 24 atoms, and those with Pr, Nd or a noble gas.", "properties": {"valence offset": {"bar": "missed, with a mean error in a change of 0.92 eV, against a bar of 0.35 and 1.76 for predicting no change", "least_change_taken_as_resolved": "0.95 eV"}, "conduction offset": {"bar": "missed, with a mean error in a change of 0.70 eV, against a bar of 0.35 and 1.42 for predicting no change", "least_change_taken_as_resolved": "0.95 eV"}}}, "known_limit": "Our DFT code often warns that a k-mesh, which is shifted off Γ, lacks the crystal's symmetry. For 107 bulk crystals with that warning, the HSE06 gaps were within 0.1 eV of VASP's. Its effect on the slabs is untested.", "warnings": ["Nothing tests how far the two crystals would react in time, or whether this interface could be grown. Other faces, endings or oxygen contents can give very different values."], "substrate": {"formula": "SrN6", "space_group": "Fddd", "lattice_lengths_A": [6.105, 11.567, 11.611], "face": "(011)", "cells_in_the_ending": 1, "outer_planes_before_relaxing": "N₂, N₂ at 0.5 Å, N₂ at 1.1 Å, Sr₂ at 1.6 Å", "on_the_relaxed_bare_face": "each element's outermost atom lies at a depth of 0.0 Å for N and 1.5 Å for Sr", "hse06_gap_eV": 4.91, "r2scan_rvv10_gap_without_spin_orbit_coupling_eV": 4.04, "spin_orbit_coupling_included": true, "bare_ionisation_energy_eV": 7.14, "bare_electron_affinity_eV": 2.22}, "film": {"formula": "LiZnN", "space_group": "F-43m", "lattice_lengths_A": [4.86, 4.86, 4.86], "face": "(110)", "cells_in_the_ending": 1, "outer_planes_before_relaxing": "LiZnN, LiZnN at 1.7 Å", "on_the_relaxed_bare_face": "each element's outermost atom lies at a depth of 0.0 Å for Li, 0.4 Å for N and 0.5 Å for Zn", "note": "The lattice lengths are the unstrained crystal's, and the bare levels the strained film's.", "hse06_gap_eV": 1.9, "r2scan_rvv10_gap_without_spin_orbit_coupling_eV": 1.03, "spin_orbit_coupling_included": true, "bare_ionisation_energy_eV": 4.51, "bare_electron_affinity_eV": 2.61}, "fit": "3 cells of LiZnN(110) on 1 of SrN₆(011), with [1-1-2] along [100], in 50.0 Å² and 187 atoms; the film is strained by +2.6% and −2.6% in the plane and +0.4% along its normal", "values": {"valence_offset_eV": 2.44, "conduction_offset_eV": -0.57, "work_of_separation_J_per_m2": 0.54, "shortest_distance_across_A": 2.02, "interface_dipole_eV": -0.19, "alignment": "straddling (type I), with the lower conduction edge in LiZnN and the higher valence edge in LiZnN"}, "standard_errors": {}, "definitions": {"valence_offset_eV": "The film's valence edge less the substrate's.", "conduction_offset_eV": "The film's conduction edge less the substrate's.", "work_of_separation_J_per_m2": "The energy to part the interface into two relaxed slabs, with the film still strained.", "shortest_distance_across_A": "The shortest distance between an atom of the substrate and one of the film.", "interface_dipole_eV": "How far joining raises the film's levels against the substrate's, from where a common vacuum level puts them."}, "search": ["the learned potential PET-MAD, with D3's dispersion, relaxed 32 placings, and has a work of separation of 0.65 J/m² for this one", "SrN₆ ends, before relaxing and in one cell of its face, in N₂, N₂ at 0.5 Å, N₂ at 1.1 Å, Sr₂ at 1.6 Å", "LiZnN ends, before relaxing and in one cell of its face, in LiZnN, LiZnN at 1.7 Å"], "other_endings": [], "bonding": "shortest distance across 2.02 Å (Li–N, the film's atom first); contacts within 1.17 times their covalent radii and 0.7 Å of both atoms' shortest: Li–N 6.0 per nm² at 2.02–2.31 Å, N–Sr 2.0 per nm² at 2.81 Å", "structure": {"cell_A": [[6.105, 0.0, 0.0], [0.0, 8.195, 0.0], [0.0, 0.0, 56.0]], "symbols": "N N N N N N Sr Sr N N N N N N N N N N N N Sr Sr N N N N N N N N N N N N Sr Sr N N N N N N N N N N N N Sr Sr N N N N N N N N N N N N Sr Sr N N N N N N Li Zn N Li Zn N Li Zn N Li Zn N Li Zn N Li Zn N Li Zn N Li Zn N Li Zn N Li Zn N Li Zn N Li Zn N Li Zn N Li Zn N Li Zn N Li Zn N Li Zn N Li Zn N Li Zn N Li Zn N Li Zn N Li Zn N Li Zn N Li Zn N Li Zn N Li Zn N Li Zn N Li Zn N Li Zn N Li Zn N Li Zn N Li Zn N Li Zn N Li Zn N Li Zn N Li Zn N Li Zn N Li Zn N Li Zn N", "substrate_atoms": 70, "positions_from_the_learned_potential_A": [[0.57, 3.42, 6.76], [0.95, 7.52, 6.77], [1.55, 2.92, 7.11], [6.08, 7.01, 7.12], [2.57, 2.42, 7.48], [5.06, 6.51, 7.48], [4.59, 3.97, 8.25], [3.03, 8.06, 8.25], [5.19, 1.39, 8.74], [2.43, 5.48, 8.73], [6.1, 0.88, 9.26], [1.53, 4.98, 9.26], [0.91, 0.36, 9.78], [0.62, 4.45, 9.78], [3.69, 7.64, 10.79], [3.94, 3.55, 10.8], [4.58, 7.1, 11.32], [3.05, 3.01, 11.32], [5.47, 6.59, 11.88], [2.16, 2.49, 11.88], [1.53, 8.15, 12.35], [6.1, 4.05, 12.35], [2.16, 5.61, 12.81], [5.47, 1.51, 12.81], [3.05, 5.08, 13.37], [4.58, 0.98, 13.37], [3.94, 4.52, 13.9], [3.69, 0.42, 13.9], [0.64, 3.6, 14.88], [0.89, 7.69, 14.88], [1.53, 3.04, 15.42], [6.1, 7.14, 15.42], [2.41, 2.51, 15.98], [5.22, 6.6, 15.98], [4.58, 4.07, 16.44], [3.05, 8.16, 16.44], [5.22, 1.53, 16.91], [2.41, 5.63, 16.91], [6.1, 1.0, 17.47], [1.53, 5.09, 17.47], [0.89, 0.44, 18.0], [0.64, 4.54, 18.0], [3.69, 7.71, 18.98], [3.94, 3.61, 18.98], [4.58, 7.15, 19.52], [3.05, 3.05, 19.52], [5.47, 6.62, 20.08], [2.16, 2.52, 20.08], [1.53, 8.18, 20.54], [6.1, 4.08, 20.54], [2.17, 5.6, 21.07], [5.5, 1.55, 21.02], [3.08, 5.16, 21.66], [4.58, 1.06, 21.55], [3.99, 4.69, 22.24], [3.66, 0.55, 22.07], [0.49, 3.63, 23.32], [0.91, 7.59, 23.11], [1.49, 3.26, 23.79], [6.06, 7.22, 23.67], [2.49, 2.88, 24.27], [5.11, 6.87, 24.27], [4.56, 4.38, 24.85], [3.0, 0.3, 24.49], [4.83, 1.81, 25.83], [2.49, 6.27, 25.93], [5.88, 1.27, 25.76], [1.61, 5.5, 26.08], [0.79, 0.72, 25.72], [0.78, 4.7, 26.26], [3.91, 2.23, 49.24], [4.09, 6.2, 48.71], [5.91, 6.99, 48.87], [4.89, 7.71, 47.13], [0.84, 6.33, 47.28], [2.89, 7.0, 47.24], [5.96, 4.94, 45.51], [5.97, 0.85, 45.46], [5.95, 6.99, 45.47], [4.93, 7.68, 43.78], [2.9, 0.86, 43.78], [4.93, 1.53, 43.78], [1.88, 7.68, 42.05], [3.92, 6.32, 42.05], [5.95, 6.99, 42.05], [4.93, 7.68, 40.33], [2.9, 0.86, 40.33], [2.9, 6.99, 40.33], [3.92, 2.22, 38.6], [3.92, 6.32, 38.6], [5.95, 6.99, 38.6], [4.93, 7.68, 36.88], [2.9, 0.86, 36.88], [2.9, 6.99, 36.88], [1.88, 7.68, 35.15], [5.95, 0.86, 35.15], [5.95, 6.99, 35.15], [4.93, 7.68, 33.43], [0.86, 6.32, 33.43], [4.93, 1.53, 33.43], [1.91, 7.68, 31.67], [3.94, 6.29, 31.75], [5.96, 6.98, 31.75], [4.93, 7.64, 30.11], [2.93, 0.79, 29.81], [2.94, 6.96, 30.03], [1.55, 7.78, 27.4], [4.06, 6.24, 28.45], [5.88, 7.02, 28.36], [5.94, 4.96, 49.24], [0.02, 0.74, 48.71], [1.84, 1.53, 48.87], [0.82, 2.25, 47.13], [2.88, 0.86, 47.28], [4.93, 1.53, 47.24], [1.89, 7.67, 45.51], [1.9, 3.58, 45.46], [1.88, 1.53, 45.47], [0.86, 2.22, 43.78], [4.93, 3.59, 43.78], [0.86, 4.26, 43.78], [3.92, 2.22, 42.05], [5.95, 0.86, 42.05], [1.88, 1.53, 42.05], [0.86, 2.22, 40.33], [4.93, 3.59, 40.33], [4.93, 1.53, 40.33], [5.95, 4.95, 38.6], [5.95, 0.86, 38.6], [1.88, 1.53, 38.6], [0.86, 2.22, 36.88], [4.93, 3.59, 36.88], [4.93, 1.53, 36.88], [3.92, 2.22, 35.15], [1.88, 3.59, 35.15], [1.88, 1.53, 35.15], [0.86, 2.22, 33.43], [2.9, 0.86, 33.43], [0.86, 4.26, 33.43], [3.91, 2.18, 31.66], [5.99, 0.84, 31.75], [1.88, 1.53, 31.75], [0.92, 2.25, 30.1], [4.93, 3.54, 29.87], [4.94, 1.51, 30.04], [3.92, 2.21, 27.72], [0.04, 0.74, 28.65], [1.85, 1.51, 28.34], [1.87, 7.69, 49.24], [2.06, 3.47, 48.71], [3.87, 4.26, 48.87], [2.86, 4.98, 47.13], [4.91, 3.6, 47.28], [0.86, 4.26, 47.24], [3.92, 2.21, 45.51], [3.93, 6.31, 45.46], [3.91, 4.26, 45.47], [2.9, 4.95, 43.78], [0.86, 6.32, 43.78], [2.9, 6.99, 43.78], [5.95, 4.95, 42.05], [1.88, 3.59, 42.05], [3.91, 4.26, 42.05], [2.9, 4.95, 40.33], [0.86, 6.32, 40.33], [0.86, 4.26, 40.33], [1.88, 7.68, 38.6], [1.88, 3.59, 38.6], [3.91, 4.26, 38.6], [2.9, 4.95, 36.88], [0.86, 6.32, 36.88], [0.86, 4.26, 36.88], [5.95, 4.95, 35.15], [3.92, 6.32, 35.15], [3.91, 4.26, 35.15], [2.9, 4.95, 33.43], [4.93, 3.59, 33.43], [2.9, 6.99, 33.43], [5.98, 4.95, 31.63], [1.91, 3.59, 31.74], [3.92, 4.24, 31.73], [2.91, 4.95, 30.04], [0.93, 6.34, 29.85], [0.88, 4.26, 29.95], [5.95, 4.93, 28.05], [2.08, 3.45, 28.44], [3.9, 4.26, 28.27]], "relaxed_positions_A": [[0.57, 3.42, 6.76], [0.95, 7.52, 6.77], [1.55, 2.92, 7.11], [6.08, 7.01, 7.12], [2.57, 2.42, 7.48], [5.06, 6.51, 7.48], [4.59, 3.97, 8.25], [3.03, 8.06, 8.25], [5.19, 1.39, 8.74], [2.43, 5.48, 8.73], [6.1, 0.88, 9.26], [1.53, 4.98, 9.26], [0.91, 0.36, 9.78], [0.62, 4.45, 9.78], [3.69, 7.64, 10.79], [3.94, 3.55, 10.8], [4.58, 7.1, 11.32], [3.05, 3.01, 11.32], [5.47, 6.59, 11.88], [2.16, 2.49, 11.88], [1.53, 8.15, 12.35], [6.1, 4.05, 12.35], [2.16, 5.61, 12.81], [5.47, 1.51, 12.81], [3.05, 5.08, 13.37], [4.58, 0.98, 13.37], [3.94, 4.52, 13.9], [3.69, 0.42, 13.9], [0.64, 3.6, 14.88], [0.89, 7.69, 14.88], [1.53, 3.04, 15.42], [6.1, 7.14, 15.42], [2.41, 2.51, 15.98], [5.22, 6.6, 15.98], [4.58, 4.07, 16.44], [3.05, 8.16, 16.44], [5.22, 1.53, 16.91], [2.41, 5.63, 16.91], [6.1, 1.0, 17.47], [1.53, 5.09, 17.47], [0.89, 0.44, 18.0], [0.64, 4.54, 18.0], [3.69, 7.71, 18.98], [3.94, 3.61, 18.98], [4.58, 7.15, 19.52], [3.05, 3.05, 19.52], [5.47, 6.62, 20.08], [2.16, 2.52, 20.08], [1.53, 8.18, 20.54], [6.1, 4.08, 20.54], [2.17, 5.61, 20.97], [5.5, 1.55, 20.98], [3.08, 5.17, 21.58], [4.59, 1.05, 21.51], [3.98, 4.72, 22.16], [3.68, 0.52, 22.03], [0.43, 3.59, 23.26], [0.9, 7.48, 23.0], [1.47, 3.24, 23.66], [6.06, 7.12, 23.6], [2.51, 2.9, 24.08], [5.13, 6.79, 24.24], [4.46, 4.36, 25.12], [3.04, 0.3, 24.48], [4.76, 1.77, 25.79], [2.39, 6.3, 25.73], [5.84, 1.33, 25.54], [1.59, 5.45, 25.9], [0.77, 0.89, 25.34], [0.86, 4.58, 26.15], [3.93, 2.22, 48.95], [4.11, 6.2, 48.41], [5.93, 6.99, 48.57], [4.91, 7.71, 46.83], [0.86, 6.33, 46.98], [2.91, 6.99, 46.94], [5.98, 4.94, 45.22], [5.99, 0.85, 45.17], [5.97, 6.99, 45.18], [4.95, 7.68, 43.48], [2.92, 0.86, 43.48], [4.95, 1.53, 43.48], [1.9, 7.68, 41.76], [3.94, 6.32, 41.76], [5.97, 6.99, 41.76], [4.95, 7.68, 40.03], [2.92, 0.86, 40.03], [2.92, 6.99, 40.03], [3.94, 2.22, 38.31], [3.94, 6.32, 38.31], [5.97, 6.99, 38.3], [4.95, 7.68, 36.58], [2.92, 0.86, 36.58], [2.92, 6.99, 36.58], [1.9, 7.68, 34.86], [5.97, 0.86, 34.85], [5.97, 6.99, 34.85], [4.95, 7.68, 33.13], [0.88, 6.32, 33.13], [4.95, 1.53, 33.13], [1.93, 7.68, 31.41], [3.96, 6.29, 31.45], [5.97, 6.99, 31.44], [4.9, 7.7, 29.8], [2.89, 0.83, 29.61], [2.93, 6.97, 29.69], [1.74, 7.64, 27.49], [4.1, 6.24, 28.16], [5.92, 7.02, 28.07], [5.96, 4.96, 48.95], [0.04, 0.73, 48.41], [1.86, 1.52, 48.57], [0.84, 2.25, 46.83], [2.9, 0.86, 46.98], [4.95, 1.53, 46.94], [1.91, 7.67, 45.22], [1.92, 3.58, 45.17], [1.9, 1.52, 45.18], [0.88, 2.22, 43.48], [4.95, 3.59, 43.48], [0.88, 4.26, 43.48], [3.94, 2.22, 41.76], [5.97, 0.86, 41.76], [1.9, 1.53, 41.76], [0.88, 2.22, 40.03], [4.95, 3.59, 40.03], [4.95, 1.53, 40.03], [5.97, 4.95, 38.31], [5.97, 0.86, 38.31], [1.9, 1.53, 38.3], [0.88, 2.22, 36.58], [4.95, 3.59, 36.58], [4.95, 1.53, 36.58], [3.94, 2.22, 34.86], [1.9, 3.59, 34.85], [1.9, 1.53, 34.85], [0.88, 2.22, 33.13], [2.92, 0.86, 33.13], [0.88, 4.26, 33.13], [3.95, 2.2, 31.37], [6.0, 0.85, 31.45], [1.9, 1.53, 31.43], [0.89, 2.29, 29.79], [4.91, 3.57, 29.57], [4.94, 1.54, 29.69], [3.92, 2.09, 27.64], [0.05, 0.75, 28.3], [1.88, 1.5, 28.03], [1.89, 7.69, 48.95], [2.08, 3.46, 48.41], [3.89, 4.26, 48.57], [2.88, 4.98, 46.83], [4.93, 3.59, 46.98], [0.88, 4.26, 46.94], [3.95, 2.21, 45.22], [3.95, 6.31, 45.17], [3.93, 4.26, 45.18], [2.92, 4.95, 43.48], [0.88, 6.32, 43.48], [2.92, 6.99, 43.48], [5.97, 4.95, 41.76], [1.9, 3.59, 41.76], [3.93, 4.26, 41.76], [2.92, 4.95, 40.03], [0.88, 6.32, 40.03], [0.88, 4.26, 40.03], [1.9, 7.68, 38.31], [1.9, 3.59, 38.31], [3.93, 4.26, 38.3], [2.92, 4.95, 36.58], [0.88, 6.32, 36.58], [0.88, 4.26, 36.58], [5.97, 4.95, 34.86], [3.94, 6.32, 34.85], [3.93, 4.26, 34.85], [2.92, 4.95, 33.13], [4.95, 3.59, 33.13], [2.92, 6.99, 33.13], [5.98, 4.92, 31.35], [1.93, 3.59, 31.44], [3.93, 4.25, 31.4], [2.87, 4.97, 29.73], [0.9, 6.36, 29.66], [0.89, 4.27, 29.64], [6.03, 4.98, 27.9], [2.07, 3.45, 28.09], [3.92, 4.27, 27.88]], "largest_force_eV_per_A": 0.037}, "run_times": ["structure search with the learned potential PET-MAD and D3 (187 atoms): 662 s on 16 vCPUs (AMD EPYC).", "r²SCAN+rVV10 potentials and edges of a bulk crystal in our DFT code, 2 runs (3 to 14 atoms): 3 to 7 s each on 16 vCPUs (AMD EPYC).", "HSE06 band edges of a bulk crystal in our DFT code, 2 runs (3 to 14 atoms): 5 to 13 s each on 16 vCPUs (AMD EPYC).", "r²SCAN+rVV10 relaxation of a slab in our DFT code, 4 runs (70 to 187 atoms): 37 to 1,268 s each on 16 vCPUs (AMD EPYC, Intel Xeon).", "r²SCAN+rVV10 single point of a slab in our DFT code, 3 runs (70 to 187 atoms): 42 to 290 s each on 16 vCPUs (AMD EPYC, Intel Xeon)."]}